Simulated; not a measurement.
{"formula": "MnNbTe5", "space_group": "P2_1/m", "property": "Bader charges", "method": {"name": "r²SCAN+rVV10, with Bader's analysis of the density", "program": "our DFT code", "known_error": "In our tests on over 100 crystals, our DFT code's and VASP's mean charges of an element differed by 0.01 e in the median, and by about 0.3 e at most, in perchlorates, where our DFT code's match a calculation with all the electrons."}, "notes": ["Sites are numbered by element in the order of the structure's list, and are given only where an element's atoms differ by 0.05 e or more.", "A Bader charge is not an oxidation state: in a salt it's usually smaller, and in an alloy it also counts how the atoms share the space.", "Our own script averages the atoms' charges, and gives any maximum of the density on a bond between two like atoms of a non-metal or metalloid to those atoms.", "Electrons between the atoms, as in an electride, count as an atom's unless the density has a maximum there.", "The values leave out spin–orbit coupling.", "The remaining notes are on the crystal's structure and ground state.", "A non-collinear magnetic order, of which none was calculated, may be lower.", "r²SCAN+rVV10 can give a metal moments that are too large, or that the real one lacks, and can choose the wrong order."], "caution": "The crystal's structure or ground state is in some doubt; see the notes after the results.", "structure": {"cell": {"a": 9.959, "b": 3.767, "c": 11.434, "beta": 114.51}, "sites": [["Mn", "2e", 0.0702, 0.25, 0.3907], ["Nb", "2e", 0.7668, 0.25, 0.8757], ["Te", "2e", 0.0204, 0.25, 0.1294], ["Te", "2e", 0.1416, 0.25, 0.6541], ["Te", "2e", 0.3266, 0.25, 0.9813], ["Te", "2e", 0.4642, 0.25, 0.2503], ["Te", "2e", 0.7264, 0.25, 0.6009]], "relaxed_in": "r²SCAN+rVV10", "starting_structure": "a guess, made by putting other elements into another crystal's structure, and relaxing or resizing it with learned potentials"}, "values": {"mean_charges_e": {"Mn": 0.9, "Nb": 1.28, "Te": -0.44}, "charges_of_unlike_sites_e": {"Te1": -0.56, "Te2": -0.58, "Te3": -0.26, "Te4": -0.28, "Te5": -0.51}, "mean_basin_volumes_Å3": {"Mn": 12.6, "Nb": 14.9, "Te": 33.5}}, "ground_state": {"method": "r²SCAN+rVV10", "program": "our DFT code", "energy_above_hull_meV_per_atom": 12, "magnetic_order": "ferromagnetic", "kind_of_order_is_decided_in_this_method": false}, "notes_on_the_results": {"notes": ["The remaining notes are on the crystal's structure and ground state.", "The magnetic order is undecided, since the lowest states are too close to rank with confidence."]}, "run_times": {"this_property": ["Our DFT code, r²SCAN+rVV10 single point with Bader charges (14 atoms, 280 k-points, spin-polarised): 2.7 min on 16 vCPUs (Intel Xeon)."]}}